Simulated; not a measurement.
{"formula": "Fr2Na2IrO4", "space_group": "C2/m", "property": "orbital make-up of the electronic states", "method": {"name": "r²SCAN, with Löwdin's projections of the states", "program": "our DFT code", "known_error": "In our tests on 61 crystals, our DFT code and VASP agreed within 0.05 eV on a centre and 1 point on a share nine times in ten, but another choice of orbitals often changes a share by 10 to 60% of itself, and typically moves a centre by 0.1 eV, or by 0.3 for an early metal's d and 0.7 for a metal's p."}, "notes": ["Our DFT code projects the states on free atoms' orbitals, made orthogonal by Löwdin's method, and our own script averages over energy, so counts and shares are approximate.", "A shell's centre is the mean energy of the middle 80% of its filled states, over all its element's atoms, and its marks are the means around their 10% and 90% points. Its count includes its share of the bonds, so a formally empty shell has one too.", "What a shell has below the lowest energy that is counted, as in the 2s bands of N, O and F, is left out, so its count can be short.", "Energies are from the valence-band top, and states are counted down to −12 eV. A shell may have gaps between its marks, so its centre is a mean and needn't be a level. Weight in a distant band can pull a mark far out, and the centre too.", "The shares of the highest filled and the lowest empty state are means over any states that are degenerate with them. Those within 0.3 eV can differ, since a flatter band nearby can outweigh that state.", "The rest of the states lies in shells that aren't named, such as most elements' outer s, or in no orbital, as between the atoms. Most metals' empty p shells aren't projected on, so their neighbours' counts and shares take in part of that weight.", "These states are calculated without spin–orbit coupling, which would split Ir 5d.", "The remaining notes are on the crystal's structure and ground state.", "Nearly all the compounds of Fr from which the hull is built are copies of like elements' compounds, so a missing competing phase is likelier than usual.", "With spin–orbit coupling a gap in r²SCAN is usually too narrow, so it needn't be nearer the real one than the gap without.", "The magnetic orders were compared without spin–orbit coupling, which is strong on Ir, and can change which is lowest.", "r²SCAN can choose the wrong magnetic order, or give one to a crystal that really has none."], "caution": "The crystal's structure or ground state is in some doubt; see the notes after the results.", "values": {"filled_shells": {"Ir 5d": {"electrons_per_atom": 6.7, "centre_eV": -3.81, "lower_mark_eV": -6.1, "upper_mark_eV": -0.6}, "O 2p": {"electrons_per_atom": 5.1, "centre_eV": -3.05, "lower_mark_eV": -5.8, "upper_mark_eV": -1.1}}, "shares_within_0.3_eV_of_the_valence_band_top_percent": {"O 2p": 51, "Ir 5d": 42, "the rest": 7}, "shares_within_0.3_eV_of_the_conduction_band_bottom_percent": {"Ir 5d": 53, "O 2p": 43, "the rest": 4}, "shares_of_the_highest_filled_state_percent": {"O 2p": 52, "Ir 5d": 41, "the rest": 7}, "shares_of_the_lowest_empty_state_percent": {"Ir 5d": 52, "O 2p": 43, "the rest": 4}}, "structure": {"cell": {"a": 12.135, "b": 5.985, "c": 9.748, "beta": 104.57}, "sites": [["Fr", "4i", 0.1634, 0, 0.3623], ["Fr", "4i", 0.1717, 0, 0.7448], ["Na", "4i", 0.2842, 0, 0.0757], ["Na", "4i", 0.476, 0, 0.8443], ["Ir", "2a", 0, 0, 0], ["Ir", "2d", 0, 0.5, 0.5], ["O", "4i", 0.3781, 0, 0.592], ["O", "4i", 0.3961, 0, 0.3142], ["O", "8j", 0.1151, 0.227, 0.0256]], "relaxed_in": "r²SCAN", "starting_structure": "a guess, made by putting other elements into another crystal's structure, with its cell estimated from like compounds, by learned potentials and a fit to DFT's volumes"}, "ground_state": {"method": "r²SCAN", "program": "our DFT code", "energy_above_hull_meV_per_atom": 6, "magnetic_order": "antiferromagnetic"}, "notes_on_the_results": {"notes": ["The remaining notes are on the crystal's structure and ground state.", "The ground state's band edges weren't searched for again with spin–orbit coupling, so its gap with that may be too wide.", "Without a U, the gap in r²SCAN of a compound with moments on an open d shell can be several times too narrow."]}, "run_times": {"this_property": ["Our DFT code, r²SCAN single point with density of states (36 atoms, 45 k-points, 324-point k-mesh for the density of states, spin-polarised): 8.8 min on 16 vCPUs (Intel Xeon)."]}}